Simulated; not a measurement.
{"film": "amorphous In–Ga–Zn oxide (In:Ga:Zn = 2:1:1)", "defect": "an oxygen vacancy", "series": "Oxygen vacancies in amorphous In–Ga–Zn oxide (In:Ga:Zn = 2:1:1), from site to site", "method": "Plane-wave PAW DFT in our DFT code, at the one k-point (¼, ¼, ¼) and at the film's own fixed lattice. r²SCAN found the structures, with the middle of a smooth cutoff at 330 eV in the searches and then at 540 eV. HSE06, DD-PBE0 and HISS are single points at those structures, at 510 eV. DD-PBE0 has 1/ε∞ = 0.267 of exact exchange, by the film's calculated ε∞, and HISS is a double range-separated hybrid. An even number of electrons was relaxed without spin, and then tested for a lower magnetic state in r²SCAN, but in the hybrids only at saddles with a narrow gap. \"HSE06, relaxed\" is no single point, but has each structure converged again in HSE06. At each charge DFT relaxed starting structures about the site, and for a full shell that stayed there a learned potential proposed more. The lowest form at the site was taken, which needn't be the lowest in the cell. Where hops were searched, it then settled, step by step, into any lower minimum that it reaches with its electrons kept, either over less than 0.2 eV or, if that minimum is no hop away, by a way no higher than its lowest hop. Values are for the settled form unless they say otherwise. A vacancy lies at that O site of the perfect film which is left over when all O are matched to those by the least movement, so it can move while trapped electrons stay on some of the same metals. An ionised one often settles at another site, and its main level then includes that move. Annealing, which wasn't done, would let an ionised one find lower sites and the glass close up further about it, and so raise its levels. A hop moves an O or H by over 1.5 Å to another site, or changes what an H is bonded to. It keeps any trapped electrons at every minimum and saddle on its way, and in r²SCAN has a barrier back of at least 0.15 eV. Its barrier is r²SCAN's highest saddle over the start, with no zero-point energy or correction for images. Where it has several, those within 0.1 eV of that one were tested too, and some lower ones, as where its prefactor is large. Its rate adds the waiting time over any of them that lengthens the wait by a quarter or more in some method. An untested one may still be the slowest. A rate is along that one way, and counts no time in any minimum but the start. A hop's end may fall further. A single hop may be undone, so these aren't the activation energies of diffusion. Climbing-image nudged elastic bands (NEBs) ran towards the likeliest neighbouring minima. A saddle was sought at each hump, and any that converged was relaxed down both sides, until saddles, or NEBs with no hump, joined the two ends, or a few rounds had run. The lowest hops found are given, with each sort of end in turn. Rates are from harmonic transition-state theory with quantum modes and no thermal expansion, times Skodje and Truhlar's tunnelling factor for a parabolic barrier. A prefactor is one saddle's rate divided by exp(−barrier/kT), so it includes the zero-point energy, which the barrier leaves out. Every method's rate has r²SCAN's prefactor, in which any other mode within 15 cm⁻¹ of zero counts as 15. The modes are the whole cell's, at the lower cutoff. Structures and charges are r²SCAN's. In, Ga and Zn count as bonded to O within 2.65, 2.35 and 2.5 Å, and to H within 2.45, 2.2 and 2.25. A bond to O is broken or made if it passes that by 0.15 Å on both sides. Coordinates are in Å from the O, the vacant site, the H or the middle of two H.", "film's_making": "The film is modelled by 8 cubic, periodic and stoichiometric cells of 171 atoms, with no surface and no hydrogen of their own. A learned potential cooled each from a melt, at 10 K/ps from 1,900 to 700 K, at no pressure. r²SCAN relaxed the cells to zero pressure, though a cube keeps a shear stress of about 1 GPa, and aged them: it put a vacancy (neutral, and +2) or a proton at each O, or a hydride beside each metal atom, relaxed, undid that and relaxed again, and kept any form that was over 0.04 eV lower with no O–O or metal–metal bond. A wider search can still find lower ones. A sputtered or ALD film isn't made so, and its structure may differ.", "known_errors": "At 34 sites r²SCAN's search was repeated with twice the effort and another seed. Of their 50 lowest barriers, 37 stayed within 0.05 eV. The rest moved by a median of 24%, and three several-fold, mostly as the defect began in another form. At the full cutoff and with opposite finite differences, 12 hops' r²SCAN prefactors moved by 0.08 of a decade (root mean square; 20%), but the harmonic approximation itself wasn't tested. Converged again in cells eight times as large, in r²SCAN at the lower cutoff, 61 barriers moved by 0.10 eV (root mean square; 12% of their mean), and most where the defect rearranges the film widely. Nine more had saddles whose filled level lay over r²SCAN's conduction edge or within 0.3 eV of it, and at least four of those ionised. Even with their electrons kept at the defect, the nine fell by 25% on average (17% in HSE06 at those structures), and two by over 75%. At the same structures, 31 r²SCAN barriers differed in VASP by 0.05 eV (root mean square; 6%). Against the RPA at the same structures, 36 barriers of defects with H were on average 12% lower in r²SCAN, and 7 to 8% in HSE06 and DD-PBE0, while HISS's scattered by 12%. For 24 of bare vacancies, the root mean square difference was 5% in HSE06 and DD-PBE0, 10% in r²SCAN and 14% in HISS. ", "lab_check": "We found no measured barrier or rate that is known to be this defect's, so these values are unchecked. Models of films' anneals and transistors' drift that were built on like calculations have missed their tests against measurements.", "cell": {"atoms": "In36 Ga18 Zn18 O99", "side_Å": 13.01, "film's_density_g/cm³": 6.1}, "site": "cell 2, site 152 (InGa2), an O that was chosen at random, apart from its cell's others", "charges": [{"charge": "+2", "start": {"vacant_O_site_in_the_perfect_film": {"its_metals_(and_how_many_O_each_has)": "Ga at 1.83 Å (4 O), Ga at 1.88 Å (4 O), In at 2.12 Å (6 O)", "Bader_charge_e": -1.31, "electron's_potential_energy_over_the_mean_at_O_eV": -0.31}}, "search": "11 relaxations at neighbouring places, 21 NEBs and 22 saddles", "hops": [{"hop": "the vacancy moves", "saddles_on_the_way": 3, "at_the_highest": "a rearrangement on the way", "film's_change": {"furthest_move": "O by 1.57 Å", "move_over_0.5_Å": "2 O and 2 Ga", "bonds_broken": "1 In–O and 2 Ga–O", "bonds_made": "2 In–O and 2 Ga–O"}, "saddle": {"its_unstable_mode_moves_most": "O", "moving_O's_metals": "Ga at 1.86 Å (4 O), In at 2.06 Å (5 O)", "atoms_within_3.5_Å_of_the_moving_O_xyz": "O 0.00 0.00 0.00; Ga 0.38 -1.76 -0.46; In 0.65 0.90 1.73; Ga 2.12 1.16 -1.07; In -2.32 1.42 -0.50; O 1.23 2.47 -0.17; O -0.74 -2.49 -1.69; O 0.81 -2.83 1.03; O 1.60 0.69 -2.70; O 1.97 -2.21 -1.49; O 0.75 -0.48 3.31; O -0.59 2.58 2.23; O -1.30 2.43 -2.09", "imaginary_wavenumber_cm⁻¹": 125}, "end": {"metals_about_the_emptied_site": "In2Zn"}, "end_over_the_start_eV": {"r²SCAN": 0.49, "HSE06": 0.49, "DD-PBE0": 0.49, "HISS": 0.45, "HSE06, relaxed": 0.5}, "barrier_eV": {"r²SCAN": 0.88, "HSE06": 0.97, "DD-PBE0": 0.99, "HISS": 1.06, "HSE06, relaxed": 0.97}, "barrier's_range_across_methods": {"eV": 0.18, "percent_of_their_mean": 18}, "zero-point_change_eV": -0.04, "rates": {"100 °C": {"prefactor_THz": 91.0, "log10_of_the_rate_per_second": {"r²SCAN": 2.0, "HSE06": 0.8, "DD-PBE0": 0.6, "HISS": -0.4, "HSE06, relaxed": 0.8}, "range_in_decades": 2.4}, "250 °C": {"prefactor_THz": 84.0, "log10_of_the_rate_per_second": {"r²SCAN": 5.4, "HSE06": 4.6, "DD-PBE0": 4.4, "HISS": 3.7, "HSE06, relaxed": 4.6}, "range_in_decades": 1.7}, "400 °C": {"prefactor_THz": 82.0, "log10_of_the_rate_per_second": {"r²SCAN": 7.3, "HSE06": 6.6, "DD-PBE0": 6.5, "HISS": 5.9, "HSE06, relaxed": 6.6}, "range_in_decades": 1.3}}}, {"hop": "the vacancy moves", "saddles_on_the_way": 4, "at_the_highest": "a rearrangement on the way", "film's_change": {"furthest_move": "O by 2.53 Å", "move_over_0.5_Å": "10 O, 2 Ga, 1 Zn and 1 In", "bonds_broken": "4 In–O, 3 Ga–O and 1 Zn–O", "bonds_made": "8 In–O, 3 Ga–O and 1 Zn–O"}, "saddle": {"its_unstable_mode_moves_most": "O", "moving_O's_metals": "Ga at 1.78 Å (3 O), In at 2.11 Å (5 O)", "atoms_within_3.5_Å_of_the_moving_O_xyz": "O 0.00 0.00 0.00; Ga -1.05 0.71 -1.25; In 1.43 -1.33 0.80; O -1.99 1.93 -0.25; O 0.71 -0.81 2.72; In -2.45 0.37 1.55; O 1.32 2.26 1.55; In 2.60 1.70 -0.05; O -1.06 1.53 2.52; O 1.12 -0.27 -3.05; In -0.65 3.02 1.07; O -1.66 0.18 -2.82; Ga 0.71 1.02 3.07; O -1.32 -2.70 -1.55; O 3.22 -0.10 1.20; O 2.65 -2.05 -0.89", "imaginary_wavenumber_cm⁻¹": 93}, "end": {"metals_about_the_emptied_site": "In2Ga"}, "end_over_the_start_eV": {"r²SCAN": -0.35, "HSE06": -0.25, "DD-PBE0": -0.25, "HISS": -0.19, "HSE06, relaxed": -0.23}, "barrier_eV": {"r²SCAN": 0.91, "HSE06": 1.02, "DD-PBE0": 1.04, "HISS": 1.16, "HSE06, relaxed": 1.03}, "barrier's_range_across_methods": {"eV": 0.25, "percent_of_their_mean": 24}, "zero-point_change_eV": -0.05, "other_saddles_that_slow_it": [{"over_r²SCAN's_highest_eV": {"r²SCAN": -0.08, "HSE06": -0.08, "DD-PBE0": -0.07, "HISS": -0.02}, "imaginary_wavenumber_cm⁻¹": 37, "zero-point_change_eV": -0.07, "prefactor_THz": {"100 °C": 120.0, "250 °C": 98.0, "400 °C": 89.0}}], "rates": {"100 °C": {"prefactor_THz": 99.0, "log10_of_the_rate_per_second": {"r²SCAN": 1.7, "HSE06": 0.1, "DD-PBE0": -0.1, "HISS": -1.8, "HSE06, relaxed": 0.1}, "range_in_decades": 3.5}, "250 °C": {"prefactor_THz": 89.0, "log10_of_the_rate_per_second": {"r²SCAN": 5.1, "HSE06": 4.0, "DD-PBE0": 3.8, "HISS": 2.6, "HSE06, relaxed": 4.0}, "range_in_decades": 2.5}, "400 °C": {"prefactor_THz": 84.0, "log10_of_the_rate_per_second": {"r²SCAN": 7.0, "HSE06": 6.2, "DD-PBE0": 6.0, "HISS": 5.1, "HSE06, relaxed": 6.1}, "range_in_decades": 2.0}}, "notes": ["Its rates count the other saddle given too, while the barrier and the prefactor beside them are those of r²SCAN's highest alone. A height over it is from single points at both saddles, as the search left them, with spin tested only at a narrow gap. Relaxed HSE06 takes HSE06's."]}, {"hop": "the vacancy moves", "saddles_on_the_way": 3, "at_the_highest": "a rearrangement on the way", "film's_change": {"furthest_move": "O by 1.72 Å", "move_over_0.5_Å": "3 O and 2 Ga", "bonds_broken": "2 In–O and 2 Ga–O", "bonds_made": "2 In–O and 2 Ga–O"}, "saddle": {"its_unstable_mode_moves_most": "O", "moving_O's_metals": "Ga at 1.89 Å (4 O), In at 2.16 Å (5 O)", "atoms_within_3.5_Å_of_the_moving_O_xyz": "O 0.00 0.00 0.00; Ga -1.70 -0.07 0.83; In 0.55 0.58 -2.01; Ga 0.38 2.64 0.11; In 0.33 -2.41 1.31; O -1.21 -1.21 2.28; O -2.67 -0.88 -0.47; O -0.29 2.46 -1.52; In -1.12 -2.22 -1.72; O 1.84 2.33 1.13; O 2.05 -1.27 2.08; O -1.14 -0.51 -2.98; O -2.52 1.53 1.47; O -1.20 -3.27 0.12; O 2.39 1.80 -1.80", "imaginary_wavenumber_cm⁻¹": 149}, "end": {"metals_about_the_emptied_site": "In3Ga"}, "end_over_the_start_eV": {"r²SCAN": 0.45, "HSE06": 0.55, "DD-PBE0": 0.57, "HISS": 0.61, "HSE06, relaxed": 0.55}, "barrier_eV": {"r²SCAN": 0.91, "HSE06": 1.01, "DD-PBE0": 1.03, "HISS": 1.11, "HSE06, relaxed": 1.01}, "barrier's_range_across_methods": {"eV": 0.2, "percent_of_their_mean": 20}, "zero-point_change_eV": -0.05, "rates": {"100 °C": {"prefactor_THz": 310.0, "log10_of_the_rate_per_second": {"r²SCAN": 2.2, "HSE06": 0.8, "DD-PBE0": 0.5, "HISS": -0.5, "HSE06, relaxed": 0.8}, "range_in_decades": 2.7}, "250 °C": {"prefactor_THz": 280.0, "log10_of_the_rate_per_second": {"r²SCAN": 5.7, "HSE06": 4.7, "DD-PBE0": 4.5, "HISS": 3.7, "HSE06, relaxed": 4.7}, "range_in_decades": 1.9}, "400 °C": {"prefactor_THz": 270.0, "log10_of_the_rate_per_second": {"r²SCAN": 7.6, "HSE06": 6.8, "DD-PBE0": 6.7, "HISS": 6.1, "HSE06, relaxed": 6.8}, "range_in_decades": 1.5}}}]}, {"charge": "0", "start": {"vacant_O_site_in_the_perfect_film": {"its_metals_(and_how_many_O_each_has)": "Ga at 1.83 Å (4 O), Ga at 1.88 Å (4 O), In at 2.12 Å (6 O)", "Bader_charge_e": -1.31, "electron's_potential_energy_over_the_mean_at_O_eV": -0.31}, "trapped_electrons": {"of_the_highest_filled_level": "Ga with 3 O has 16% (and gains 0.61 e), Ga with 3 O has 13% (and gains 0.51 e)", "closest_of_those_metals": "Ga–Ga at 2.64 Å, against 3.22 in the perfect film"}}, "search": "12 relaxations at neighbouring places, 13 NEBs and 15 saddles", "ionising": "It can give electrons to the conduction band. In r²SCAN the lowest such way found has its top 0.45 eV over the start. That is only an upper bound, and has no rate, since the band lies well over its true edge at this k-point.", "hops": "None with a converged saddle and its electrons trapped all the way was found within about 3.5 eV, which doesn't show that there is none."}], "note_on_the_runs": "A run of rough relaxations has up to four, with the time of all and the steps of the longest.", "run_times": ["rough r²SCAN relaxations of a search, in our DFT code, 6 runs (170 atoms): 332 to 437 s each on 8 vCPUs (AMD EPYC, Intel Xeon).", "rough r²SCAN bands, with their saddles and descents, in our DFT code, 34 runs (170 atoms): 132 to 1,359 s each on 8 vCPUs (AMD EPYC, Intel Xeon).", "r²SCAN saddle search and single point, in our DFT code, 4 runs (170 atoms): 294 to 495 s each on 8 vCPUs (AMD EPYC).", "single points in HSE06, DD-PBE0, HISS, with the search for lower states, in our DFT code, 5 runs (170 atoms): 39 to 56 s each on one H200.", "HSE06 saddle search and single point, in our DFT code, 3 runs (170 atoms): 28 to 40 s each on one H200.", "r²SCAN relaxation and single point, in our DFT code, 3 runs (170 atoms): 238 to 265 s each on 8 vCPUs (AMD EPYC).", "HSE06 relaxation and single point, in our DFT code, 3 runs (170 atoms): 23 to 25 s each on one H200.", "the whole cell's rough r²SCAN force constants, by finite differences, in our DFT code, 4 runs (170 atoms): 166 to 196 s each on one H200.", "single points in HSE06, DD-PBE0, HISS, with the search for lower states, in our DFT code (170 atoms): 46 s on one H100.", "the whole cell's rough r²SCAN force constants, by finite differences, in our DFT code, 2 runs (170 atoms): 166 to 201 s each on one H100.", "single points in r²SCAN, HSE06, DD-PBE0, HISS, with the search for lower states, in our DFT code, 5 runs (170 atoms): 41 to 47 s each on one H100."]}